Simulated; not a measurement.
{"formula": "Zr5P2S4", "space_group": "R-3m", "property": "plasma frequency and Fermi velocity", "method": {"name": "r²SCAN+rVV10", "program": "The DFT code and BoltzTraP2 26.3.1", "known_error": "In our tests on 28 metals, its plasma frequencies missed the measured ones by 13% in the median and were mostly too high, most of all in the magnets Fe and FeSn, at 1.7 and 2.6 times the measured."}, "notes": ["BoltzTraP2 interpolated the bands from 1935 irreducible k-points. The sums over the Fermi surface are at 300 K, without spin–orbit coupling. The plasma frequency is Drude's, unscreened. All electrons are taken to have one mean free path λ, which isn't calculated. Correlations that make electrons heavier are left out."], "structure": {"cell": {"a": 3.619, "c": 56.271}, "sites": [["Zr", "3a", 0, 0, 0], ["Zr", "6c", 0, 0, 0.0608], ["Zr", "6c", 0, 0, 0.4479], ["P", "6c", 0, 0, 0.2466], ["S", "6c", 0, 0, 0.1407], ["S", "6c", 0, 0, 0.3625]], "relaxed_in": "r²SCAN+rVV10", "starting_structure": "a guess, made by putting other elements into another crystal's structure, and relaxing or resizing it with learned potentials"}, "values": {"plasma_frequency_eV": 2.14, "rms_fermi_velocity_1e5_m_per_s": 3.51, "resistivity_times_mean_free_path_1e-16_ohm_m2": 48.7, "lowest_plasma_frequency_eV": 0.76, "highest_plasma_frequency_eV": 2.56, "resistivity_times_mean_free_path_along_best_axis_1e-16_ohm_m2": 35.8, "resistivity_times_mean_free_path_along_worst_axis_1e-16_ohm_m2": 177}, "ground_state": {"method": "r²SCAN+rVV10", "program": "dft", "energy_above_hull_meV_per_atom": 84, "magnetic_order": "none"}, "notes_on_the_results": {"notes": ["The plasma frequency is 2.56 eV in the ab plane and 0.76 along c, with a root mean square of 2.14. On their own k-mesh, these sums have 0.27 states per eV and atom at the Fermi level.", "The resistivity times λ is 35.8 × 10⁻¹⁶ Ω m² in the ab plane and 177 along c, with a harmonic mean of 48.7."]}, "run_times": {"this_property": ["r²SCAN+rVV10 single point with band energies, 10 runs (11 atoms, 256 k-points): from 4 s (bands at 42 k-points) to 62 s (bands at 968 k-points) on 16 vCPUs, summing to 4.8 min.", "BoltzTraP2, band interpolation and Boltzmann transport, 5 runs (11 atoms, 8 bands): from 5 s (42 irreducible k-points) to 22 s (1,935 irreducible k-points) on 4 vCPUs (Intel Xeon), summing to 43 s.", "Together these used 80 vCPU-minutes."]}}